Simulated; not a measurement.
{"formula": "Fr2NiCrS4", "space_group": "P-1", "property": "relaxed structure and formation energy", "method": {"name": "r²SCAN+rVV10", "program": "dft", "known_error": "On compounds with a large volume per atom in our tests, it missed measured formation enthalpies by 0.06 eV per atom and volumes by 1.7% on average."}, "notes": ["DFT took every step of the relaxation. No distortion of lower symmetry was looked for, except any that an order of spins or orbitals brings, so the crystal may be unstable against one.", "The values with spin–orbit coupling rest on a further run, with no atom moved and the spins started along c. All the others leave it out.", "The hull is built from a list of measured and predicted phases of these elements, in the same method. Most of those were relaxed by a learned potential and then loosely by DFT, which in a few left the potential's cell as it was.", "A label such as Fr1 counts that element's sites, in the structure's order.", "Nearly all the compounds of Fr from which the hull is built are copies of like elements' compounds, so a missing competing phase is likelier than usual.", "Francium has no stable isotope, so this crystal is radioactive.", "r²SCAN's large moments can open a gap in a chalcogenide or pnictide of Fe, Co or Ni that is really a metal, as FeSe is, though a real gap may also be over twice as wide.", "r²SCAN+rVV10 can choose the wrong magnetic order, or give one to a crystal that really has none."], "caution": "Some of these results are doubtful; see the notes after them.", "values": {"formation_energy_eV_per_atom": -1.008, "energy_above_hull_meV_per_atom": 36, "band_gap_eV": 0.14, "gap_is_direct": false, "least_direct_gap_eV": 0.19, "density_g_per_cm3": 4.81, "volume_Å3_per_atom": 29.58, "magnetic_order": "antiferromagnetic", "kind_of_order_is_decided_in_this_method": true, "net_moment_μB_per_formula_unit": 0.0, "formation_energy_with_spin_orbit_eV_per_atom": -1.009, "band_gap_with_spin_orbit_eV": 0.14, "dimensions_of_bonding": 3, "is_polar": false, "nearest_neighbours_Å": {"Cr–S": 2.15, "Ni–S": 2.18, "Fr–S": 3.57}, "neighbours": {"Fr1, Fr2, Fr3 and Fr4": "8 S at 3.57 to 3.84 Å [more S from 4.57 Å]", "Ni1 and Ni2": "4 S at 2.18 to 2.27 Å and 2 Cr at 2.63 to 2.92 Å [NiS₄ tetrahedron, angles 95 to 115°]", "Cr1": "4 S at 2.18 Å and 2 Ni at 2.92 Å [CrS₄ tetrahedron, angles 101 to 115°]", "Cr2": "4 S at 2.15 Å and 2 Ni at 2.63 Å [CrS₄ tetrahedron]", "S1, S2, S3, S4, S5, S6, S7 and S8": "1 Cr at 2.15 to 2.18 Å, 1 Ni at 2.18 to 2.27 Å (Cr–S–Ni 75 to 82°) and 4 Fr at 3.57 to 3.84 Å"}, "lowest_mixture_of_other_formulas": [{"formula": "Fr2Ni3S4", "space_group": "P6_3/mmc", "share_of_atoms": 0.375, "formation_energy_eV_per_atom": -0.873, "structure_is_by_analogy": true}, {"formula": "Fr3CrS4", "space_group": "Pnma", "share_of_atoms": 0.3, "formation_energy_eV_per_atom": -1.161, "structure_is_by_analogy": true}, {"formula": "FrCr3S5", "space_group": "C2/m", "share_of_atoms": 0.263, "formation_energy_eV_per_atom": -1.174, "structure_is_by_analogy": true}, {"formula": "Fr2S3", "space_group": "Cmc2_1", "share_of_atoms": 0.062, "formation_energy_eV_per_atom": -0.96, "structure_is_by_analogy": true}], "energy_above_that_mixture_meV_per_atom": 36}, "structure": {"cell": {"a": 7.424, "b": 10.804, "c": 12.691, "alpha": 99.77, "beta": 94.67, "gamma": 107.6}, "sites": [["Fr", "2i", 0.0245, 0.2748, 0.0982], ["Fr", "2i", 0.15, 0.9072, 0.6031], ["Fr", "2i", 0.3485, 0.6073, 0.3981], ["Fr", "2i", 0.4731, 0.2229, 0.8928], ["Ni", "2i", 0.1975, 0.4513, 0.7506], ["Ni", "2i", 0.3221, 0.0769, 0.2489], ["Cr", "2i", 0.0624, 0.813, 0.2511], ["Cr", "2i", 0.4379, 0.6874, 0.7514], ["S", "2i", 0.0306, 0.9557, 0.1542], ["S", "2i", 0.0471, 0.6216, 0.1548], ["S", "2i", 0.1649, 0.2479, 0.6515], ["S", "2i", 0.1646, 0.5929, 0.653], ["S", "2i", 0.3377, 0.2675, 0.3465], ["S", "2i", 0.3386, 0.923, 0.3479], ["S", "2i", 0.4506, 0.873, 0.8502], ["S", "2i", 0.4744, 0.5511, 0.8499]], "relaxed_in": "r²SCAN+rVV10", "before_relaxation": {"source": "a guess, made by putting other elements into another crystal's structure, with its cell estimated from like compounds, by learned potentials and a fit to DFT's volumes", "space_group": "Fddd", "origin_choice": 2, "cell": {"a": 5.319, "b": 14.463, "c": 24.968}, "sites": [["Fr", "16g", 0.125, 0.125, 0.4488], ["Ni", "8a", 0.125, 0.125, 0.125], ["Cr", "8b", 0.125, 0.125, 0.625], ["S", "32h", 0.1169, 0.2891, 0.9241]]}}, "notes_on_the_results": {"notes": ["The crystal's relaxation began in space group Fddd with 16 atoms in the primitive cell, and didn't keep that symmetry.", "Through its 4 S, each Ni shares edges with 2 Cr. Through its 4 S, each Cr shares edges with 2 Ni. That count leaves out Fr.", "The formation energy is relative to bcc Fr (a calculated form, as the solid has never been made), ferromagnetic fcc Ni, antiferromagnetic bcc Cr and orthorhombic S₈.", "Another structure of this formula, one built by analogy with a form of Cs₂NiCrS₄, in space group Fddd, lies 2 meV per atom above the crystal, which counts as a tie, and its volume is about 4% smaller.", "The band gap is indirect, from the zone-boundary point k = (0.5, 0, −0.5) to the zone-boundary point k = (0, 0, 0.5). The least direct gap lies at the zone-boundary point k = (0, 0.5, −0.5). Here k is in the reciprocal axes of the conventional cell.", "Spin–orbit coupling changes the gap by at most a third, and on average narrows the direct gaps by under a third of the least one, so the bands are taken not to be inverted by it. Its band edges weren't searched for again with spin–orbit coupling, so its gap with that may be too wide."]}, "run_times": {"relaxation_and_ground_state": ["r²SCAN+rVV10 single point, 2 runs (16 atoms): 55 s (40 k-points, light settings) and 13 min (20 k-points, spin-polarised) on 4 vCPUs (Intel Xeon).", "r²SCAN+rVV10 single point, 34 runs: from 40 s (16 atoms, 48 k-points, spin-polarised, light settings) to 11 min (32 atoms, 48 k-points, spin-polarised) on 16 vCPUs (Intel Xeon), summing to 97 min.", "r²SCAN+rVV10 single point, 2 runs (32 atoms, 80 k-points, spin-polarised, light settings): 6.8 to 9.7 min each on 32 vCPUs (Intel Xeon).", "r²SCAN+rVV10 relaxation, 11 runs: from 68 s (16 atoms, 40 k-points, 4 steps) to 48 min (32 atoms, 40 k-points, spin-polarised, 7 steps) on 16 vCPUs (Intel Xeon), summing to 2.7 h.", "r²SCAN+rVV10 relaxation, 4 runs (32 atoms, spin-polarised): from 18 min (24 k-points, 2 steps) to 2.0 h (24 k-points, 11 steps) on 32 vCPUs (Intel Xeon), summing to 4.1 h.", "r²SCAN+rVV10 relaxation, with its SCF unconverged, 5 runs (spin-polarised): from 5.4 min (16 atoms, 80 k-points) to 21 min (32 atoms, 24 k-points) on 16 vCPUs (Intel Xeon), summing to 72 min.", "r²SCAN+rVV10 single point with band energies, 3 runs (32 atoms, spin-polarised): from 8.9 min (18 k-points, bands at 10 k-points) to 29 min (48 k-points, bands at 68 k-points) on 16 vCPUs (Intel Xeon), summing to 56 min.", "r²SCAN+rVV10+SOC single point with band energies (32 atoms, 18 k-points, bands at 10 k-points): 84 min on 16 vCPUs (Intel Xeon).", "Together these used 265 vCPU-hours."]}}